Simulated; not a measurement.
{"property": "energy of slip along a plane", "host": "AuSn", "host_structure": "NiAs-type", "slip": "slip by 1/3[1 1 -2 0] on (0 0 0 1)", "series": ["The slip by 1/3[1 1 -2 0] on (0 0 0 1) in NiAs-type crystals", "Slip in NiAs-type AuSn"], "definition": "It's the generalised stacking-fault energy: the excess over the perfect crystal, for each unit of area, as the crystal above a plane slips on that below. Its highest value is the unstable fault energy, and isn't a dislocation's Peierls barrier. On the straight path the atoms and the cell relax only along the normal. Its second half mirrors its first. On the free path they also relax sideways, at right angles to the vector. No atom relaxes along the vector, and the plane keeps its smallest cell, so a lower route may exist. This slip was chosen for its wide gap and short vector, and needn't be one that the crystal uses. Where the plane has unlike gaps between its layers of atoms, the curve is for one of them, which the structure shows.", "method": "r²SCAN, with plane waves and PAW, in a leaning periodic cell of 16 atoms with no vacuum, and one slip plane in its 22 Å. The learned potential PET-MAD mapped 165 shifts, up to 1.5 Å to either side of the straight path. Its lowest route gave the free path's starts. The plane waves faded out smoothly about a cutoff of 420 eV, with Gaussian smearing of 0.2 eV, and energies are taken to zero width. It was relaxed on 8×8×1 (generalised) k-points, and its energy is on 13×13×2 (generalised). The DFT code's search for lower electronic states ran on each final structure, and included magnetic ones. PBEsol, RPBE and LDA repeated the highest points as single points on r²SCAN's structures, at 330, 330 and 330 eV. The structures were scaled by 0.993 for PBEsol, 1.023 for RPBE and 0.985 for LDA, which brings the pure host to that functional's own volume. There is no spin–orbit coupling, and no vibration or temperature. Neighbours are listed out to 3.47 Å, or to 1.22 times the nearest one's distance if that is more.", "known_errors": "The energy of slip hasn't been checked against measurements. Cells half as long again moved six curves' tops by 0.3% on average. A search on a wider grid, with about four times the points, found no lower unbroken path for any of 20 curves drawn at random.", "geometry_r2SCAN": {"vector_in_the_printed_cells_ang": [-4.354, 0.0, 0.0], "its_length_ang": 4.354, "gap_between_the_atomic_planes_ang": 1.402}, "straight_path": {"highest_energy_mJ_per_m2": {"r2SCAN": 565, "PBEsol": 725, "RPBE": 434, "LDA": 782}, "agreement": "The methods agree on the sign. They span 348, or 56% of their mean size.", "its_share_of_the_vector": 0.5, "steepest_slope_r2SCAN_GPa": 6.13, "curve_r2SCAN": {"share_of_the_vector": [0.062, 0.125, 0.188, 0.25, 0.312, 0.375, 0.438, 0.5], "energy_mJ_per_m2": [59.6, 198, 357, 481, 538, 557, 562, 565], "restoring_stress_GPa": [3.89, 5.35, 5.23, 3.16, 1.26, 0.38, 0.08, 0.0], "expansion_along_the_normal_ang": [0.02, 0.08, 0.22, 0.42, 0.6, 0.72, 0.78, 0.82], "shortest_distance_across_the_plane_ang": ["Au–Sn 2.72", "Au–Sn 2.65", "Au–Sn 2.62", "Au–Sn 2.63", "Au–Sn 2.65", "Au–Sn 2.66", "Au–Sn 2.66", "Au–Sn 2.67"]}, "at_the_highest_point_r2SCAN": {"on_the_coarser_mesh_mJ_per_m2": 560, "nearest_inequivalent_atoms": [{"element": "Au", "height_ang": -3.96, "neighbours_ang": "1 Au at 2.787, 1 Au at 2.799, 3 Sn at 2.858, 3 Sn at 2.921", "bader_charge_e": -0.69}, {"element": "Sn", "height_ang": -2.47, "neighbours_ang": "3 Au at 2.830, 3 Au at 2.921", "bader_charge_e": 0.72}, {"element": "Au", "height_ang": -1.18, "neighbours_ang": "1 Sn at 2.666, 1 Au at 2.787, 3 Sn at 2.830", "bader_charge_e": -0.59}, {"element": "Sn", "height_ang": 1.18, "neighbours_ang": "1 Au at 2.666, 3 Au at 2.788", "bader_charge_e": 0.72}, {"element": "Au", "height_ang": 2.38, "neighbours_ang": "3 Sn at 2.788, 1 Au at 2.868, 3 Sn at 2.894", "bader_charge_e": -0.83}, {"element": "Sn", "height_ang": 3.82, "neighbours_ang": "6 Au at 2.894", "bader_charge_e": 0.68}], "cell_ang": [[4.354, 0.0, 0.0], [2.177, 3.771, 0.0], [-2.177, 0.0, 23.25]], "atoms_ang": ["Sn 4.354 2.514 0.682", "Au 0.000 0.000 2.084", "Sn 2.177 1.257 3.504", "Au 0.000 0.000 4.893", "Sn 4.354 2.514 6.332", "Au 0.000 0.000 7.692", "Sn 2.177 1.257 9.179", "Au 0.000 0.000 10.479", "Sn 2.177 2.514 12.830", "Au 2.177 0.000 14.036", "Sn 0.000 1.257 15.470", "Au 2.177 0.000 16.903", "Sn 2.177 2.514 18.314", "Au 2.177 0.000 19.722", "Sn 0.000 1.257 21.122", "Au 2.177 0.000 22.528"]}}, "free_path": "It leapt 1.4 Å sideways between two points, past a ridge that wasn't calculated, so it gives no barrier.", "perfect_crystal_r2SCAN": {"space_group": "P6_3/mmc (194)", "unstrained_cell_to_which_the_indices_refer": {"a_ang": 4.354, "b_ang": 4.354, "c_ang": 5.607, "alpha": 90.0, "beta": 90.0, "gamma": 120.0}, "bulk_modulus_at_fixed_shape_and_sites_GPa": 86, "atoms": [{"element": "Sn", "neighbours_ang": "6 Au at 2.878", "bader_charge_e": 0.68}, {"element": "Au", "neighbours_ang": "2 Au at 2.803, 6 Sn at 2.878", "bader_charge_e": -0.68}]}, "run_times": ["r²SCAN relaxation of the perfect crystal, in the DFT code (4 atoms): 34 s on 8 vCPUs (AMD EPYC).", "a search of paths of slip on the learned potential PET-MAD (8 atoms): 38 s on 16 vCPUs (Intel Xeon).", "r²SCAN single points of the perfect crystal, in the DFT code (16 atoms): 55 s on 8 vCPUs (AMD EPYC).", "r²SCAN relaxations and single points along a slip, in the DFT code, 3 runs (16 atoms): 317 to 3,074 s each on 16 vCPUs (AMD EPYC 9755, Intel Xeon).", "PBEsol search for the perfect crystal's volume, in the DFT code (4 atoms): 12 s on 8 vCPUs (AMD EPYC).", "PBEsol single points on r²SCAN's structures, in the DFT code (16 atoms): 155 s on 16 vCPUs (AMD EPYC).", "RPBE search for the perfect crystal's volume, in the DFT code (4 atoms): 20 s on 8 vCPUs (AMD EPYC).", "RPBE single points on r²SCAN's structures, in the DFT code (16 atoms): 161 s on 16 vCPUs (AMD EPYC).", "LDA search for the perfect crystal's volume, in the DFT code (4 atoms): 12 s on 8 vCPUs (AMD EPYC).", "LDA single points on r²SCAN's structures, in the DFT code (16 atoms): 629 s on 16 vCPUs (Intel Xeon)."]}